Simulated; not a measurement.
{"title": "Ordered monolayers of R–SO₃H (R = butyl) on bare TiN(100)", "method": "Plane-wave PAW DFT in VASP 6.6.1, at 0 K with no vibrations. rev-vdW-DF2 relaxed the structures, and r²SCAN+rVV10, optB88-vdW and BEEF-vdW are single points on those. The three vdW-DFs use VASP's recommended PAW datasets at 500 eV, and r²SCAN+rVV10 harder ones at 600 eV. The single points have real-space projectors, a dipole correction and on a metal a finer mesh of k-points than the relaxations. Smearing is Gaussian, of 0.15 eV on a metal and otherwise 0.03, and energies are extrapolated to none. At each density, rigid molecules with extended chains were packed from random starts, the learned potential PET-MAD-S with D3 relaxed and varied the best of those, and DFT relaxed the lowest few. The free molecule is the lowest of up to four conformers, with its chain extended. Where a layer seemed to lie too high it had a further start, which was built from a like layer with another tail or on a like face, or came from a longer search on the potential.", "known_errors": "This kind of calculation missed our marks against measured monolayers, each of which was compared at its measured density, or else at the one with the lowest energy per molecule. For 33 layers the change of work function was off by 0.5 to 0.6 eV (69 to 87%, by the functional), mostly too negative, which is about as poor as guessing one value. Only 8 of those were measured from a clean face, and there rev-vdW-DF2 was off by 0.4 eV (56%). The tilts of 22 were off by 23° (109%), mostly too large. The thicknesses of 13 were off by 18%, and the densities of 18 by 19%, both mostly too small. The energies are unchecked. A second, harder search of 55 random layers found a packing over 0.1 eV lower for 3 of them, by up to 0.3 eV (16%). It moved their changes of work function, which depend strongly on the packing, by about 0.14 eV (12%) on average, and by up to 1.6 eV. Finer k-points moved 16 layers' energies by at most 0.02 eV (0.3% on average). The layer is a perfect crystal with at most three molecules in its cell, on a flat face. So small a cell can space the heads unevenly, which overstates a layer's crowding. A real layer has disordered chains, domains and pinholes, and may rebuild the face, as thiolates do on Cu, Ag and Au by binding adatoms. The search started from the stated form of the head, with acidic protons free to move, so another form may be lower. No barrier to forming the layer, or to its falling apart, was calculated. The energies leave out the entropy that a gas loses on binding, and any solvent, so they don't by themselves say which density forms. ", "face": {"name": "bare TiN(100)", "made": "The slab was cut from the bulk crystal, with 4 atomic layers. The lowest 2 are held at the bulk's places. It keeps the lattice constants of r²SCAN+rVV10, and was relaxed again in each layer's own cell."}, "molecule": {"formula": "C₄H₁₀O₃S", "smiles": "OS(=O)(=O)CCCC", "R": "butyl"}, "equation": "R–SO₃H → RSO₃* + ½ H₂", "notation": "* marks what is on the face, and a negative energy is downhill from the clean face and the gas. A tilt is from the face's normal, and the thickness runs from the clean face's highest atom to each molecule's highest, both other than H, and is averaged over the cell's molecules. The change of work function is that of the vacuum level over the face, against that under the slab.", "layers": [{"molecules_per_nm²": 4.48, "area_per_molecule_Å²": 22.3, "molecules_in_the_cell": 2, "k_points": "4×10", "energy_of_the_equation_per_molecule_eV": {"rev-vdW-DF2": -2.84, "r²SCAN+rVV10": -3.19, "optB88-vdW": -3.2, "BEEF-vdW": -2.45}, "energy_per_area_in_rev-vdW-DF2_eV_per_nm²": -12.7, "change_of_work_function_eV": {"rev-vdW-DF2": 1.03, "r²SCAN+rVV10": 1.21, "optB88-vdW": 1.08, "BEEF-vdW": 1.17}, "work_function_of_the_clean_slab_eV": {"rev-vdW-DF2": 3.19, "r²SCAN+rVV10": 2.79, "optB88-vdW": 3.18, "BEEF-vdW": 3.14}, "tilt_of_each_tail_degrees": [41, 33], "thickness_Å": 7.1, "gauche_bonds_within_the_cell's_tails": 0, "each_molecule's_bonds_to_the_face_Å": ["O–Ti 2.06, O–Ti 2.10", "O–Ti 2.03, O–Ti 2.10"], "packings_relaxed_with_the_potential": 80, "DFT's_other_packings_above_it_eV_per_molecule": [0.02, 0.06, 0.13]}, {"molecules_per_nm²": 3.74, "area_per_molecule_Å²": 26.8, "molecules_in_the_cell": 1, "k_points": "7×10", "energy_of_the_equation_per_molecule_eV": {"rev-vdW-DF2": -2.84, "r²SCAN+rVV10": -3.19, "optB88-vdW": -3.17, "BEEF-vdW": -2.5}, "energy_per_area_in_rev-vdW-DF2_eV_per_nm²": -10.6, "change_of_work_function_eV": {"rev-vdW-DF2": 1.07, "r²SCAN+rVV10": 1.24, "optB88-vdW": 1.12, "BEEF-vdW": 1.2}, "work_function_of_the_clean_slab_eV": {"rev-vdW-DF2": 3.2, "r²SCAN+rVV10": 2.79, "optB88-vdW": 3.2, "BEEF-vdW": 3.15}, "tilt_of_each_tail_degrees": [48], "thickness_Å": 6.5, "gauche_bonds_within_the_cell's_tails": 0, "each_molecule's_bonds_to_the_face_Å": ["O–Ti 2.07, O–Ti 2.08"], "packings_relaxed_with_the_potential": 80, "DFT's_other_packings_above_it_eV_per_molecule": [0.04, 0.06]}, {"molecules_per_nm²": 3.2, "area_per_molecule_Å²": 31.2, "molecules_in_the_cell": 2, "k_points": "5×6", "energy_of_the_equation_per_molecule_eV": {"rev-vdW-DF2": -2.95, "r²SCAN+rVV10": -3.28, "optB88-vdW": -3.28, "BEEF-vdW": -2.71}, "energy_per_area_in_rev-vdW-DF2_eV_per_nm²": -9.5, "change_of_work_function_eV": {"rev-vdW-DF2": 0.84, "r²SCAN+rVV10": 1.0, "optB88-vdW": 0.89, "BEEF-vdW": 0.98}, "work_function_of_the_clean_slab_eV": {"rev-vdW-DF2": 3.19, "r²SCAN+rVV10": 2.79, "optB88-vdW": 3.19, "BEEF-vdW": 3.15}, "tilt_of_each_tail_degrees": [63, 44], "thickness_Å": 6.1, "gauche_bonds_within_the_cell's_tails": 0, "each_molecule's_bonds_to_the_face_Å": ["O–Ti 2.10, O–Ti 2.10", "O–Ti 2.10, O–Ti 2.11"], "packings_relaxed_with_the_potential": 80, "DFT's_other_packings_above_it_eV_per_molecule": [0.03, 0.11]}], "between_the_densities": {"molecules_per_nm²_with_the_lowest_energy_per_molecule": {"rev-vdW-DF2": 3.2, "r²SCAN+rVV10": 3.2, "optB88-vdW": 3.2, "BEEF-vdW": 3.2}, "one_density_is_within_0.05_eV_of_the_lowest_in_every_method": true, "energy_of_each_added_molecule_eV": {"from 3.20 to 3.74 per nm²": {"rev-vdW-DF2": -2.1, "r²SCAN+rVV10": -2.6, "optB88-vdW": -2.5, "BEEF-vdW": -1.2}, "from 3.74 to 4.48 per nm²": {"rev-vdW-DF2": -2.9, "r²SCAN+rVV10": -3.2, "optB88-vdW": -3.3, "BEEF-vdW": -2.2}}, "note": "An added molecule's energy is a small difference between two layers, which magnifies their errors several times."}, "structure_of_one_layer": {"molecules_per_nm²": 4.48, "cell_Å": [[-0.0, 10.77, 0.0], [-4.142, -0.828, 0.0], [0.0, 0.0, 36.0]], "atoms_Å": ["Ti -0.41 2.07 1.00 held", "N -2.49 1.66 1.00 held", "Ti -2.49 1.66 3.11 held", "N -0.41 2.07 3.11 held", "Ti -0.42 2.09 5.22", "N -2.49 1.66 5.25", "Ti -2.49 1.65 7.35", "N -2.88 3.74 7.34", "Ti -2.90 3.73 1.00 held", "N -0.83 4.14 1.00 held", "Ti -0.83 4.14 3.11 held", "N -2.90 3.73 3.11 held", "Ti -2.90 3.74 5.25", "N -0.83 4.15 5.27", "Ti -0.82 4.13 7.39", "N -1.22 6.21 7.33", "Ti -3.73 7.87 1.00 held", "N -1.66 8.28 1.00 held", "Ti -1.66 8.28 3.11 held", "N -3.73 7.87 3.11 held", "Ti -3.72 7.85 5.22", "N -1.66 8.28 5.25", "Ti -1.66 8.30 7.36", "N -2.08 -0.41 7.34", "Ti -2.07 -0.41 1.00 held", "N 0.00 0.00 1.00 held", "Ti 0.00 0.00 3.11 held", "N -2.07 -0.41 3.11 held", "Ti -2.07 -0.41 5.22", "N -0.00 -0.00 5.23", "Ti -0.01 -0.00 7.22", "N -0.43 2.04 7.30", "Ti -1.24 6.21 1.00 held", "N -3.31 5.80 1.00 held", "Ti -3.31 5.80 3.11 held", "N -1.24 6.21 3.11 held", "Ti -1.24 6.21 5.25", "N -3.31 5.79 5.27", "Ti -3.30 5.81 7.40", "N -3.75 7.89 7.30", "O -0.62 3.88 9.46", "S 0.45 3.23 10.29", "O 1.07 4.17 11.20", "O 1.44 2.51 9.40", "C -0.28 1.94 11.27", "C 0.74 1.30 12.21", "C 0.05 0.36 13.21", "C 1.02 -0.33 14.16", "H -0.72 1.21 10.57", "H -1.09 2.44 11.81", "H 1.48 0.73 11.63", "H 1.27 2.09 12.77", "H -0.51 -0.40 12.65", "H -0.69 0.94 13.79", "H 1.77 -0.91 13.60", "H 0.50 -1.02 14.83", "H 1.57 0.40 14.78", "O -5.93 7.32 9.38", "S -6.81 6.48 10.25", "O -7.34 5.30 9.47", "O -7.82 7.28 10.90", "C -5.74 5.80 11.50", "C -6.50 5.15 12.65", "C -5.52 4.52 13.65", "C -6.21 3.71 14.75", "H -5.13 6.66 11.82", "H -5.08 5.09 10.97", "H -7.12 5.91 13.16", "H -7.17 4.38 12.26", "H -4.90 5.31 14.10", "H -4.82 3.87 13.10", "H -6.91 4.33 15.33", "H -5.47 3.29 15.45", "H -6.78 2.87 14.32"]}, "run_times": ["rev-vdW-DF2 relaxation of a molecule in VASP, with the learned potential PET-MAD-S choosing the steps, 3 runs (18 atoms): 219 to 421 s each on 32 vCPUs (AMD EPYC, Intel Xeon).", "single points of a molecule in VASP, in rev-vdW-DF2, optB88-vdW, BEEF-vdW (18 atoms): 311 s on 32 vCPUs (AMD EPYC).", "single points of a molecule in VASP, in r²SCAN+rVV10 (18 atoms): 372 s on 32 vCPUs (AMD EPYC).", "rev-vdW-DF2 relaxation of a molecule in VASP, with the learned potential PET-MAD-S choosing the steps (2 atoms): 160 s on 8 vCPUs (AMD EPYC).", "single points of a molecule in VASP, in rev-vdW-DF2, optB88-vdW, BEEF-vdW (2 atoms): 206 s on 8 vCPUs (AMD EPYC).", "single points of a molecule in VASP, in r²SCAN+rVV10 (2 atoms): 183 s on 8 vCPUs (AMD EPYC).", "search over packings with the learned potential PET-MAD-S and D3, 2 runs (74 to 90 atoms): 265 to 587 s each on 32 vCPUs (Intel Xeon).", "rev-vdW-DF2 relaxation in VASP, with the learned potential PET-MAD-S choosing the steps, 9 runs (56 to 90 atoms): 1,587 to 7,689 s each on 32 vCPUs (AMD EPYC, Intel Xeon).", "rev-vdW-DF2 relaxation in VASP, with the learned potential PET-MAD-S choosing the steps, 8 runs (24 to 41 atoms): 802 to 2,972 s each on 16 vCPUs (AMD EPYC, Intel Xeon).", "single points in VASP, in rev-vdW-DF2, optB88-vdW, BEEF-vdW, 4 runs (56 to 90 atoms): 1,923 to 5,181 s each on 32 vCPUs (AMD EPYC).", "single points in VASP, in rev-vdW-DF2, optB88-vdW, BEEF-vdW, 4 runs (24 to 41 atoms): 1,520 to 4,457 s each on 16 vCPUs (AMD EPYC).", "single points in VASP, in r²SCAN+rVV10, 6 runs (24 to 90 atoms): 2,688 to 11,643 s each on 32 vCPUs (AMD EPYC).", "single points in VASP, in rev-vdW-DF2, with spin, 2 runs (74 to 90 atoms): 795 to 1,542 s each on 32 vCPUs (AMD EPYC).", "search over packings with the learned potential PET-MAD-S and D3 (41 atoms): 188 s on 16 vCPUs (Intel Xeon).", "single points in VASP, in rev-vdW-DF2, with spin (41 atoms): 714 s on 16 vCPUs (AMD EPYC)."]}